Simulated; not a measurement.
{"formula": "LiCe3SiS7", "space_group": "P6_3", "property": "effective masses", "method": {"name": "r²SCAN without spin–orbit coupling or phonons, as the bare bands' conductivity masses, averaged over each edge's carriers at 300 K", "program": "The DFT code and BoltzTraP2 26.3.1"}, "notes": ["A carrier's mass is the harmonic mean over directions.", "The distance to the next band is the least at one k-point, among the states within 0.1 eV of the edge.", "A density-of-states mass is that of one band with both spins which would hold as many carriers.", "Spin–orbit coupling splits a degenerate valence top, and can make the holes' density-of-states mass lighter.", "The moments are held in their order, which a real crystal may have lost at 300 K. Another order, even of nearly the same energy, can halve or double a heavy mass.", "Values are capped at 50 mₑ. A heavier mass is only rough, and the interpolation's noise can make it far too light.", "The remaining notes are on the crystal's structure and ground state.", "r²SCAN leaves the 4f electron of trivalent Ce at the Fermi level, which can make an insulator a metal. A partly filled 4f shell has several states in r²SCAN, and a calculation can end in one that is up to 0.1 eV per atom above the lowest.", "r²SCAN can choose the wrong magnetic order, or give one to a crystal that really has none."], "caution": "Some of these results are doubtful; see the notes after them.", "values": {"electron_mass_mₑ": 29, "electron_masses_by_direction_mₑ": {"in the ab plane": 38, "along c": 20}, "electron_density_of_states_mass_mₑ": 7.9, "effective_density_of_conduction_states_at_300_K_per_cm3": 5.6e+20, "conduction_bottom_at": "K", "distance_to_the_next_conduction_band_of_its_spin_eV": 0.0, "distance_to_the_conduction_bottom_of_the_other_spin_eV": 0.26, "hole_mass_mₑ": "over 50", "hole_masses_by_direction_mₑ": {"in the ab plane": "over 50", "along c": "over 50"}, "hole_density_of_states_mass_mₑ": 27, "effective_density_of_valence_states_at_300_K_per_cm3": 3.5e+21, "valence_top_at": "Γ", "distance_to_the_next_valence_band_of_its_spin_eV": 0.0, "distance_to_the_valence_top_of_the_other_spin_eV": 1.25}, "structure": {"cell": {"a": 10.262, "c": 5.77}, "sites": [["Li", "2a", 0, 0, 0], ["Ce", "6c", 0.1257, 0.3576, 0.2623], ["Si", "2b", "1/3", "2/3", 0.8479], ["S", "2b", "1/3", "2/3", 0.4839], ["S", "6c", 0.0842, 0.2425, 0.7432], ["S", "6c", 0.1139, 0.5892, 0.9874]], "relaxed_in": "r²SCAN", "starting_structure": "a guess, made by putting other elements into another crystal's structure, and relaxing or resizing it with learned potentials"}, "ground_state": {"method": "r²SCAN", "program": "dft", "energy_above_hull_meV_per_atom": 0, "magnetic_order": "ferromagnetic", "kind_of_order_is_decided_in_this_method": false}, "notes_on_the_results": {"notes": ["The valence band comes within 0.02 eV of its top at K too.", "Holes, whose edge lies at Γ: 490 mₑ in the ab plane and 110 along c, with a harmonic mean of 230. Their band comes within 0.02 eV of that edge at K, where the gap counts as direct. Their density-of-states mass, that of one band with both spins which would hold as many carriers as all their valleys do, is 26.7 mₑ. Two bands of one spin meet at the edge, to within 5 meV. The other spin's edge lies about 1.25 eV lower.", "HSE06 puts a band edge in another valley, so the masses may differ from these.", "The gap of these bands, 0.85 eV, is well under HSE06's, 2.74, so their edges may be other states than the real ones, or have other shapes.", "The conduction band may be cerium's 4f, which r²SCAN misplaces.", "The remaining notes are on the crystal's structure and ground state.", "The magnetic order is undecided, since the lowest states are too close to rank with confidence.", "The magnetic order is in doubt, since the runs that ranked the orders may have filled the orbitals differently.", "Beside the open 4f shell of trivalent Ce, the gap in r²SCAN usually opens at the 4f levels, and one of this size was typically a third of HSE06's in our tests."], "on_the_method": {"known_error": "We have no test on magnets or on bands as narrow as its electrons' and holes', whose masses depend strongly on the functional, and whose real carriers often hop as small polarons."}}, "run_times": {"this_property": ["r²SCAN single point with band energies, 5 runs (24 atoms, 128 k-points, spin-polarised): from 12 min (bands at 47 k-points) to 30 min (bands at 320 k-points) on 16 vCPUs (Intel Xeon), summing to 92 min.", "BoltzTraP2, band interpolation and Boltzmann transport (24 atoms, 26 bands, 35 irreducible k-points): 8 s on 4 vCPUs (AMD EPYC).", "Together these used 25 vCPU-hours."]}}